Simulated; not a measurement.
{"formula": "Zr3Mn2Cu", "space_group": "P4/mmm", "property": "Bader charges", "method": {"name": "r²SCAN, with Bader's analysis of the density", "program": "our DFT code", "known_error": "In our tests on over 100 crystals, our DFT code's and VASP's mean charges of an element differed by 0.01 e in the median, and by about 0.3 e at most, in perchlorates, where our DFT code's match a calculation with all the electrons."}, "notes": ["Sites are numbered by element in the order of the structure's list, and are given only where an element's atoms differ by 0.05 e or more.", "A Bader charge is not an oxidation state: in a salt it's usually smaller, and in an alloy it also counts how the atoms share the space.", "Our own script averages the atoms' charges, and gives any maximum of the density on a bond between two like atoms of a non-metal or metalloid to those atoms.", "Electrons between the atoms, as in an electride, count as an atom's unless the density has a maximum there.", "The remaining notes are on the crystal's structure and ground state.", "r²SCAN can give a metal moments that are too large, or that the real one lacks, and can choose the wrong order.", "r²SCAN's large moments on Mn made several metals' volumes over 5% too large in our tests."], "values": {"mean_charges_e": {"Zr": 0.98, "Mn": -0.84, "Cu": -1.25}, "charges_of_unlike_sites_e": {"Zr1": 0.85, "Zr2": 1.04}, "mean_basin_volumes_Å3": {"Zr": 17.2, "Mn": 20.2, "Cu": 19.1}}, "structure": {"cell": {"a": 3.176, "c": 11.011}, "sites": [["Zr", "1a", 0, 0, 0], ["Zr", "2g", 0, 0, 0.3434], ["Mn", "2h", 0.5, 0.5, 0.1751], ["Cu", "1d", 0.5, 0.5, 0.5]], "relaxed_in": "r²SCAN", "starting_structure": "a guess, made by putting other elements into a known structure and scaling its cell"}, "ground_state": {"method": "r²SCAN", "program": "our DFT code", "energy_above_hull_meV_per_atom": 90, "magnetic_order": "ferrimagnetic"}, "run_times": {"this_property": ["Our DFT code, r²SCAN single point with Bader charges (6 atoms, 968 k-points, spin-polarised): 79 s on 4 vCPUs (AMD EPYC)."]}}